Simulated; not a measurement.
{"series": "Adsorption of ammonia and the methylamines on Si(100)-(2×1), with one OH and one H on each dimer, and every OH on the same side of the row", "what_changes": "the number of methyl groups", "about": "These values are gathered from the members' own records, and the series may have further members that aren't given here. A pair of members is compared in the methods that have both. The methods disagree on it if two put it in opposite orders, each by more than any stated margin, and it's otherwise too close to tell if one is within that margin. Signs are counted likewise. A percentage is null where the mean size is within the margin. Agreement between methods doesn't show that they're right.", "quantities": [{"quantity": "adsorption energy, in eV", "methods_and_checks": ["Plane-wave PAW DFT, with one adsorbate in a periodic slab's cell. A learned potential proposed the poses, r²SCAN+rVV10 relaxed the best, and the other functionals took its lowest structure, which they relaxed again on metals and left as it was elsewhere, so another form may be lower in them. Each value is for the lowest structure found in which the adsorbate stays whole, counted from the clean slab and the free adsorbate, and is negative for binding. A member that reacted in every start, or in effect in its lowest structure, is missing. Reactions weren't searched for and no barrier was calculated, so a member with no remark on a lower product may be only metastable too. Members can also differ in their cell, as each one's coverage shows, and unlike surfaces in their slab's thickness and in how fully they're ended."], "members": [{"member": "NH3", "note": "0.8 per nm²; hydrogen-bonded; counted from a metastable form of the clean slab; its class is unchecked against measurements", "r²SCAN+rVV10": -0.72, "rev-vdW-DF2": -0.7, "RPBE-D3": -0.66, "HSE06-D3": -0.71, "ωB97M-V": -0.63}, {"member": "MeNH2", "note": "0.8 per nm²; hydrogen-bonded; counted from a metastable form of the clean slab; its class is unchecked against measurements", "r²SCAN+rVV10": -0.81, "rev-vdW-DF2": -0.8, "RPBE-D3": -0.76, "HSE06-D3": -0.8, "ωB97M-V": -0.72}, {"member": "HNMe2", "note": "0.8 per nm²; hydrogen-bonded; counted from a metastable form of the clean slab; its class is unchecked against measurements", "r²SCAN+rVV10": -0.84, "rev-vdW-DF2": -0.84, "RPBE-D3": -0.78, "HSE06-D3": -0.84, "ωB97M-V": -0.76}, {"member": "NMe3", "note": "0.8 per nm²; hydrogen-bonded; counted from a metastable form of the clean slab; its class is unchecked against measurements", "r²SCAN+rVV10": -0.75, "rev-vdW-DF2": -0.74, "RPBE-D3": -0.7, "HSE06-D3": -0.75, "ωB97M-V": -0.69}], "agreement": {"margin": 0.05, "all methods": {"on_each_member's_sign": {"agree": 4, "disagree": 0}, "on_each_pair's_order": {"agree": 3, "disagree": 0, "too_close_to_tell": 3}}, "rev-vdW-DF2 against r²SCAN+rVV10": {"on_each_member's_sign": {"agree": 4, "disagree": 0}, "on_each_pair's_order": {"agree": 4, "disagree": 0, "too_close_to_tell": 2}, "mean_difference": 0.01, "mean_absolute_difference_as_percent_of_the_mean_size": 1.3, "mean_absolute_difference_in_changes_between_members_as_percent_of_their_mean_size": 14.3}, "RPBE-D3 against r²SCAN+rVV10": {"on_each_member's_sign": {"agree": 4, "disagree": 0}, "on_each_pair's_order": {"agree": 4, "disagree": 0, "too_close_to_tell": 2}, "mean_difference": 0.055, "mean_absolute_difference_as_percent_of_the_mean_size": 7.1, "mean_absolute_difference_in_changes_between_members_as_percent_of_their_mean_size": 9.5}, "HSE06-D3 against r²SCAN+rVV10": {"on_each_member's_sign": {"agree": 4, "disagree": 0}, "on_each_pair's_order": {"agree": 3, "disagree": 0, "too_close_to_tell": 3}, "mean_difference": 0.005, "mean_absolute_difference_as_percent_of_the_mean_size": 0.6, "mean_absolute_difference_in_changes_between_members_as_percent_of_their_mean_size": 9.5}, "ωB97M-V against r²SCAN+rVV10": {"on_each_member's_sign": {"agree": 4, "disagree": 0}, "on_each_pair's_order": {"agree": 3, "disagree": 0, "too_close_to_tell": 3}, "mean_difference": 0.08, "mean_absolute_difference_as_percent_of_the_mean_size": 10.3, "mean_absolute_difference_in_changes_between_members_as_percent_of_their_mean_size": 23.8}}}]}